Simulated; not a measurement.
{"material": "Cmc2₁ Sr₂Nb₂O₇(010) on Fm-3m K₂PdCl₆(110)", "family": "junctions of semiconductors and insulators", "design": {"substrate": "K2PdCl6", "film": "Sr2Nb2O7", "fit": 1}, "method": "One abrupt interface between two stoichiometric slabs in vacuum, at 0 K, with the film strained to the substrate. Indices are on the axes of each space group's standard setting. Each crystal was relaxed beforehand in r²SCAN+rVV10 in VASP. The learned potential PET-MAD ranked its faces and endings, and with D3 chose the arrangement, and but for magnetic metals and some other magnets set the film's thinning and inner displacements and each slab's far face, which DFT holds as they are. r²SCAN+rVV10 in our DFT code (PAW, 480 eV, dipole correction) relaxed up to 6 Å on each side of the interface, and the same atoms of each slab alone, for up to three pairs of endings. The values are those of the pair with the highest work of separation less the cost of its two cuts, which is the potential's less what the bare slabs gain in DFT. Band edges are those of the unstrained bulk crystals in HSE06, plus any spin–orbit shift from r²SCAN in VASP, lined up by the atoms' potentials in each slab's middle, and followed to the interface along any field there.", "check_against_measurements": {"summary": "The valence offsets were compared with published measurements on 103 pairs, whatever face was measured, and the conduction offsets on 40, many of them derived from measured gaps. They were 0.91 and 0.93 eV off (root mean square). Half of the valence offsets were within 0.38 eV, but 19 missed by over 1 eV, and the worst by 3.9 eV. Sorted afterwards, those with a face that is said to be made neutral by a partly filled plane, or with a warning of a field, did no better than predicting no change, and those with a gap of over 6 eV were about 1.2 eV off. The work and the dipole are unchecked. About a fifth of the library was added after this comparison: most of its magnets, ordered alloys and semimetals, every crystal of over 24 atoms, and those with Pr, Nd or a noble gas.", "properties": {"valence offset": {"bar": "missed, with a mean error in a change of 0.92 eV, against a bar of 0.35 and 1.76 for predicting no change", "least_change_taken_as_resolved": "0.95 eV"}, "conduction offset": {"bar": "missed, with a mean error in a change of 0.70 eV, against a bar of 0.35 and 1.42 for predicting no change", "least_change_taken_as_resolved": "0.95 eV"}}}, "known_limit": "Our DFT code often warns that a k-mesh, which is shifted off Γ, lacks the crystal's symmetry. For 107 bulk crystals with that warning, the HSE06 gaps were within 0.1 eV of VASP's. Its effect on the slabs is untested.", "warnings": ["Nothing tests how far the two crystals would react in time, or whether this interface could be grown. Other faces, endings or oxygen contents can give very different values."], "caution": "Some of these results are doubtful; see the notes after them.", "substrate": {"formula": "K2PdCl6", "space_group": "Fm-3m", "lattice_lengths_A": [9.62, 9.62, 9.62], "face": "(110)", "cells_in_the_ending": 1, "outer_planes_before_relaxing": "Cl₂, K₂PdCl₂ at 1.6 Å (the cut goes through a plane of Cl₄, and leaves it partly filled, with Cl₂)", "on_the_relaxed_bare_face": "each element's outermost atom lies at a depth of 0.0 Å for Cl, 1.6 Å for Pd and 1.8 Å for K", "hse06_gap_eV": 2.14, "r2scan_rvv10_gap_without_spin_orbit_coupling_eV": 1.23, "spin_orbit_coupling_included": true, "bare_ionisation_energy_eV": 8.21, "bare_electron_affinity_eV": 6.07}, "film": {"formula": "Sr2Nb2O7", "space_group": "Cmc2_1", "lattice_lengths_A": [3.961, 26.652, 5.713], "face": "(010)", "cells_in_the_ending": 1, "outer_planes_before_relaxing": "SrO, O at 0.4 Å, Nb at 1.4 Å, O at 1.7 Å", "on_the_relaxed_bare_face": "each element's outermost atom lies at a depth of 0.0 Å for O, 0.7 Å for Sr and 1.3 Å for Nb", "note": "The lattice lengths are the unstrained crystal's, and the bare levels the strained film's.", "hse06_gap_eV": 4.05, "r2scan_rvv10_gap_without_spin_orbit_coupling_eV": 3.18, "spin_orbit_coupling_included": true, "bare_ionisation_energy_eV": 7.67, "bare_electron_affinity_eV": 3.62}, "fit": "3 cells of Sr₂Nb₂O₇(010) on 1 of K₂PdCl₆(110), with [10-1] along [1-10], in 65.4 Å² and 195 atoms; the film is strained by −0.9% and −2.8% in the plane and +1.5% along its normal", "values": {"valence_offset_eV": 1.15, "conduction_offset_eV": 3.06, "work_of_separation_J_per_m2": 0.22, "shortest_distance_across_A": 2.77, "interface_dipole_eV": 0.61, "alignment": "staggered (type II), with the lower conduction edge in K₂PdCl₆ and the higher valence edge in Sr₂Nb₂O₇"}, "standard_errors": {"valence_offset_eV": 0.2, "conduction_offset_eV": 0.2, "interface_dipole_eV": 0.2}, "definitions": {"valence_offset_eV": "The film's valence edge less the substrate's.", "conduction_offset_eV": "The film's conduction edge less the substrate's.", "work_of_separation_J_per_m2": "The energy to part the interface into two relaxed slabs, with the film still strained.", "shortest_distance_across_A": "The shortest distance between an atom of the substrate and one of the film.", "interface_dipole_eV": "How far joining raises the film's levels against the substrate's, from where a common vacuum level puts them.", "standard_errors": "Rough allowances for tied endings, a field in a slab, charge in r²SCAN's bands or a semimetal's gap on the k-mesh. They aren't statistical, and leave out the method's own error."}, "search": ["the learned potential PET-MAD, with D3's dispersion, relaxed 32 placings, and has a work of separation of 0.41 J/m² for this one", "K₂PdCl₆ ends, before relaxing and in one cell of its face, in Cl₂, K₂PdCl₂ at 1.6 Å (the cut goes through a plane of Cl₄, and leaves it partly filled, with Cl₂)", "Sr₂Nb₂O₇ ends, before relaxing and in one cell of its face, in SrO, O at 0.4 Å, Nb at 1.4 Å, O at 1.7 Å"], "other_endings": [], "bonding": "shortest distance across 2.77 Å (O–Cl, the film's atom first); contacts within 1.17 times their covalent radii and 0.7 Å of both atoms' shortest: Sr–Cl 4.6 per nm² at 3.16–3.47 Å", "structure": {"cell_A": [[6.802, 0.0, 0.0], [0.0, 9.62, 0.0], [0.0, 0.0, 64.8]], "symbols": "Cl Cl K K Pd Cl Cl Cl Cl Cl Cl K K Pd Cl Cl Cl Cl Cl Cl K K Pd Cl Cl Cl Cl Cl Cl K K Pd Cl Cl Cl Cl Cl Cl K K Pd Cl Cl Cl Cl Cl Cl K K Pd Cl Cl Cl Cl Cl Cl K K Pd Cl Cl Cl Cl O Sr O Nb O O O Nb Sr O O O O Sr Nb O O O Nb O Sr O O Sr O Nb O O O Nb Sr O O O O Sr Nb O O O Nb O Sr O O Sr O Nb O O O Nb Sr O O O O Sr Nb O O O Nb O Sr O O Sr O Nb O O O Nb Sr O O O O Sr Nb O O O Nb O Sr O O Sr O Nb O O O Nb Sr O O O O Sr Nb O O O Nb O Sr O O Sr O Nb O O O Nb Sr O O O O Sr Nb O O O Nb O Sr O", "substrate_atoms": 63, "positions_from_the_learned_potential_A": [[5.13, 9.61, 6.83], [1.66, 9.62, 6.82], [3.4, 2.22, 8.61], [3.4, 7.41, 8.6], [6.8, 0.0, 8.42], [6.8, 7.3, 8.44], [6.8, 2.33, 8.43], [1.62, 0.0, 10.1], [5.18, 0.0, 10.1], [1.77, 4.81, 10.16], [5.02, 4.81, 10.15], [6.8, 7.23, 11.84], [6.8, 2.4, 11.84], [3.4, 4.81, 11.83], [3.4, 2.49, 11.85], [3.4, 7.13, 11.85], [5.04, 4.81, 13.47], [1.76, 4.81, 13.47], [5.16, 0.0, 13.59], [1.64, 0.0, 13.59], [3.4, 2.4, 15.23], [3.4, 7.22, 15.23], [0.0, 0.0, 15.23], [0.0, 7.3, 15.23], [0.0, 2.32, 15.23], [1.64, 0.0, 16.88], [5.16, 0.0, 16.88], [1.76, 4.81, 16.99], [5.04, 4.81, 16.99], [0.0, 7.22, 18.63], [0.0, 2.4, 18.63], [3.4, 4.81, 18.63], [3.4, 2.49, 18.63], [3.4, 7.13, 18.63], [5.04, 4.81, 20.28], [1.76, 4.81, 20.28], [5.16, 0.0, 20.39], [1.64, 0.0, 20.39], [3.4, 2.4, 22.04], [3.4, 7.22, 22.04], [0.0, 0.0, 22.04], [0.0, 7.3, 22.04], [0.0, 2.32, 22.04], [1.64, 0.0, 23.68], [5.16, 0.0, 23.68], [1.76, 4.81, 23.8], [5.04, 4.81, 23.8], [6.8, 7.22, 25.29], [0.0, 2.43, 25.27], [3.4, 4.78, 25.45], [3.43, 2.46, 25.39], [3.38, 7.11, 25.46], [5.04, 4.76, 27.14], [1.76, 4.7, 27.14], [5.22, 0.05, 27.2], [1.64, 0.2, 27.21], [3.44, 2.31, 28.63], [3.39, 7.3, 28.55], [0.04, 9.58, 28.87], [0.15, 7.28, 28.61], [6.71, 2.31, 29.22], [1.74, 9.56, 30.49], [5.1, 9.31, 30.42], [5.53, 7.45, 57.98], [0.96, 8.29, 57.29], [0.97, 5.87, 57.61], [2.23, 4.98, 56.68], [5.77, 0.07, 56.31], [6.05, 7.08, 55.27], [1.55, 5.46, 54.72], [0.16, 6.45, 53.8], [5.85, 0.02, 53.64], [1.37, 7.99, 53.55], [5.78, 7.27, 52.45], [1.25, 5.66, 52.03], [5.92, 9.59, 50.93], [1.3, 8.05, 50.84], [4.69, 8.09, 50.67], [6.07, 7.06, 49.74], [1.48, 5.5, 49.23], [1.3, 8.04, 48.15], [0.0, 6.55, 47.86], [5.58, 7.42, 46.84], [3.24, 6.67, 46.61], [3.22, 9.09, 46.41], [6.62, 9.09, 44.53], [6.64, 6.68, 44.34], [2.17, 7.42, 44.1], [3.4, 6.56, 43.08], [4.7, 8.04, 42.79], [0.35, 8.7, 41.72], [2.67, 7.06, 41.2], [1.28, 8.08, 40.27], [0.16, 1.64, 40.1], [0.25, 6.38, 40.01], [0.12, 8.88, 38.91], [2.38, 7.27, 38.5], [0.23, 1.59, 37.41], [0.2, 6.43, 37.22], [5.84, 0.05, 37.11], [0.42, 8.7, 36.2], [2.51, 6.93, 35.71], [2.58, 9.55, 34.62], [1.15, 8.19, 34.24], [6.77, 9.19, 33.34], [2.12, 4.99, 33.79], [2.15, 7.38, 32.96], [1.0, 1.04, 57.98], [3.22, 1.87, 57.29], [3.24, 9.08, 57.61], [4.5, 8.19, 56.68], [1.24, 3.28, 56.31], [1.52, 0.67, 55.27], [3.81, 8.67, 54.72], [2.43, 0.04, 53.8], [1.31, 3.23, 53.64], [3.64, 1.58, 53.55], [1.25, 0.86, 52.45], [3.52, 8.87, 52.03], [1.38, 3.18, 50.93], [3.57, 1.64, 50.84], [0.15, 1.67, 50.67], [1.53, 0.65, 49.74], [3.75, 8.7, 49.23], [3.56, 1.63, 48.15], [2.27, 0.14, 47.86], [1.04, 1.0, 46.84], [5.51, 0.26, 46.61], [5.49, 2.67, 46.41], [2.09, 2.68, 44.53], [2.1, 0.27, 44.34], [4.44, 1.01, 44.1], [5.67, 0.15, 43.08], [0.17, 1.62, 42.79], [2.62, 2.28, 41.72], [4.94, 0.65, 41.2], [3.55, 1.67, 40.27], [2.43, 4.84, 40.1], [2.51, 9.59, 40.01], [2.38, 2.46, 38.91], [4.65, 0.85, 38.5], [2.56, 4.73, 37.45], [2.47, 0.02, 37.28], [1.29, 3.25, 37.13], [2.63, 2.24, 36.2], [4.88, 0.77, 35.74], [4.45, 3.4, 34.64], [3.4, 1.74, 34.25], [2.06, 2.52, 33.31], [4.46, 8.28, 33.34], [4.49, 1.14, 32.94], [3.27, 4.25, 57.98], [5.49, 5.08, 57.29], [5.5, 2.66, 57.61], [6.77, 1.77, 56.68], [3.51, 6.48, 56.31], [3.79, 3.88, 55.27], [6.08, 2.26, 54.72], [4.7, 3.24, 53.8], [3.58, 6.44, 53.64], [5.91, 4.78, 53.55], [3.52, 4.07, 52.45], [5.79, 2.46, 52.03], [3.65, 6.38, 50.93], [5.83, 4.84, 50.84], [2.42, 4.88, 50.67], [3.8, 3.86, 49.74], [6.01, 2.29, 49.23], [5.83, 4.83, 48.15], [4.54, 3.35, 47.86], [3.31, 4.21, 46.84], [0.97, 3.47, 46.61], [0.96, 5.88, 46.41], [4.35, 5.88, 44.53], [4.37, 3.47, 44.34], [6.71, 4.22, 44.1], [1.13, 3.35, 43.08], [2.44, 4.83, 42.79], [4.88, 5.49, 41.72], [0.4, 3.86, 41.2], [5.82, 4.88, 40.27], [4.7, 8.05, 40.1], [4.78, 3.18, 40.01], [4.65, 5.67, 38.91], [0.12, 4.06, 38.5], [4.75, 8.0, 37.34], [4.71, 3.21, 37.25], [3.57, 6.43, 37.13], [4.94, 5.48, 36.2], [0.42, 4.05, 35.72], [0.01, 6.54, 34.53], [5.63, 4.93, 34.2], [4.39, 5.82, 33.24], [6.75, 1.78, 32.26], [6.68, 4.17, 32.93]], "relaxed_positions_A": [[5.13, 9.61, 6.83], [1.66, 9.62, 6.82], [3.4, 2.22, 8.61], [3.4, 7.41, 8.6], [6.8, 0.0, 8.42], [6.8, 7.3, 8.44], [6.8, 2.33, 8.43], [1.62, 0.0, 10.1], [5.18, 0.0, 10.1], [1.77, 4.81, 10.16], [5.02, 4.81, 10.15], [6.8, 7.23, 11.84], [6.8, 2.4, 11.84], [3.4, 4.81, 11.83], [3.4, 2.49, 11.85], [3.4, 7.13, 11.85], [5.04, 4.81, 13.47], [1.76, 4.81, 13.47], [5.16, 0.0, 13.59], [1.64, 0.0, 13.59], [3.4, 2.4, 15.23], [3.4, 7.22, 15.23], [0.0, 0.0, 15.23], [0.0, 7.3, 15.23], [0.0, 2.32, 15.23], [1.64, 0.0, 16.88], [5.16, 0.0, 16.88], [1.76, 4.81, 16.99], [5.04, 4.81, 16.99], [0.0, 7.22, 18.63], [0.0, 2.4, 18.63], [3.4, 4.81, 18.63], [3.4, 2.49, 18.63], [3.4, 7.13, 18.63], [5.04, 4.81, 20.28], [1.76, 4.81, 20.28], [5.16, 0.0, 20.39], [1.64, 0.0, 20.39], [3.4, 2.4, 22.04], [3.4, 7.22, 22.04], [0.0, 0.0, 22.04], [0.0, 7.3, 22.04], [0.0, 2.32, 22.04], [1.64, 0.0, 23.68], [5.16, 0.0, 23.68], [1.76, 4.81, 23.8], [5.04, 4.81, 23.8], [6.81, 7.23, 25.41], [0.02, 2.42, 25.4], [3.4, 4.79, 25.45], [3.42, 2.48, 25.39], [3.39, 7.12, 25.47], [5.04, 4.77, 27.11], [1.78, 4.74, 27.12], [5.23, 0.08, 27.15], [1.7, 0.14, 27.17], [3.43, 2.24, 28.74], [3.4, 7.41, 28.7], [0.05, 9.64, 28.83], [0.07, 7.33, 28.68], [6.8, 2.36, 29.06], [1.69, 9.6, 30.48], [5.17, 9.56, 30.41], [5.51, 7.45, 57.92], [0.93, 8.28, 57.22], [0.94, 5.86, 57.54], [2.2, 4.97, 56.62], [5.75, 0.06, 56.24], [6.03, 7.08, 55.2], [1.52, 5.46, 54.65], [0.13, 6.44, 53.73], [5.82, 0.02, 53.57], [1.35, 7.98, 53.49], [5.76, 7.27, 52.38], [1.22, 5.66, 51.97], [5.89, 9.59, 50.86], [1.27, 8.04, 50.78], [4.66, 8.08, 50.6], [6.04, 7.06, 49.68], [1.45, 5.49, 49.16], [1.27, 8.03, 48.09], [-0.03, 6.55, 47.8], [5.55, 7.41, 46.77], [3.21, 6.67, 46.54], [3.2, 9.08, 46.35], [6.59, 9.09, 44.46], [6.61, 6.67, 44.27], [2.15, 7.42, 44.03], [3.37, 6.56, 43.01], [4.68, 8.03, 42.72], [0.32, 8.69, 41.65], [2.64, 7.06, 41.13], [1.25, 8.08, 40.21], [0.14, 1.63, 40.03], [0.22, 6.38, 39.95], [0.09, 8.87, 38.85], [2.36, 7.26, 38.43], [0.21, 1.59, 37.33], [0.16, 6.41, 37.19], [5.81, 0.03, 37.07], [0.39, 8.67, 36.16], [2.53, 6.95, 35.64], [2.51, 9.57, 34.65], [1.15, 8.17, 34.2], [6.74, 9.16, 33.3], [2.13, 4.99, 33.78], [2.19, 7.4, 32.92], [0.97, 1.03, 57.92], [3.2, 1.87, 57.22], [3.21, 9.07, 57.54], [4.47, 8.18, 56.62], [1.21, 3.27, 56.24], [1.49, 0.67, 55.2], [3.79, 8.66, 54.65], [2.4, 0.03, 53.73], [1.28, 3.22, 53.57], [3.61, 1.57, 53.49], [1.22, 0.85, 52.38], [3.49, 8.86, 51.97], [1.35, 3.17, 50.86], [3.54, 1.63, 50.78], [0.12, 1.67, 50.6], [1.51, 0.65, 49.68], [3.72, 8.7, 49.16], [3.54, 1.62, 48.09], [2.24, 0.13, 47.8], [1.02, 1.0, 46.77], [5.48, 0.25, 46.54], [5.46, 2.67, 46.35], [2.06, 2.67, 44.46], [2.07, 0.26, 44.27], [4.41, 1.0, 44.03], [5.64, 0.14, 43.01], [0.14, 1.62, 42.72], [2.59, 2.28, 41.65], [4.91, 0.65, 41.13], [3.52, 1.66, 40.21], [2.4, 4.84, 40.03], [2.49, 9.58, 39.95], [2.36, 2.46, 38.85], [4.62, 0.85, 38.43], [2.53, 4.73, 37.39], [2.43, 0.02, 37.25], [1.27, 3.24, 37.09], [2.63, 2.26, 36.13], [4.86, 0.69, 35.66], [4.59, 3.26, 34.52], [3.38, 1.69, 34.21], [2.08, 2.53, 33.26], [4.49, 8.19, 33.7], [4.37, 0.95, 32.86], [3.24, 4.24, 57.92], [5.46, 5.07, 57.22], [5.48, 2.66, 57.54], [6.74, 1.77, 56.62], [3.48, 6.48, 56.24], [3.76, 3.87, 55.2], [6.05, 2.25, 54.65], [4.67, 3.24, 53.73], [3.55, 6.43, 53.57], [5.88, 4.78, 53.49], [3.49, 4.06, 52.38], [5.76, 2.45, 51.97], [3.62, 6.38, 50.86], [5.81, 4.84, 50.78], [2.39, 4.87, 50.6], [3.77, 3.85, 49.68], [5.99, 2.28, 49.16], [5.8, 4.83, 48.09], [4.51, 3.34, 47.8], [3.28, 4.2, 46.77], [0.94, 3.46, 46.54], [0.93, 5.87, 46.35], [4.33, 5.88, 44.46], [4.34, 3.47, 44.27], [6.68, 4.21, 44.03], [1.11, 3.35, 43.01], [2.41, 4.83, 42.72], [4.86, 5.49, 41.65], [0.37, 3.85, 41.13], [5.79, 4.87, 40.21], [4.67, 8.05, 40.03], [4.75, 3.17, 39.95], [4.62, 5.66, 38.85], [0.09, 4.05, 38.43], [4.74, 7.97, 37.27], [4.69, 3.2, 37.22], [3.54, 6.41, 37.1], [4.89, 5.45, 36.12], [0.41, 4.05, 35.66], [-0.01, 6.54, 34.5], [5.66, 4.9, 34.16], [4.39, 5.77, 33.22], [6.66, 1.8, 32.48], [6.73, 4.22, 32.85]], "largest_force_eV_per_A": 0.051}, "notes_on_the_results": {"warnings": ["K₂PdCl₆'s bare levels, and so the dipole, are those of its partly filled plane, and may be far from a real surface's. So may the line-up, where the crystals hardly bond.", "In r²SCAN's narrower gaps the two crystals' bands overlap, so charge that passes between them may make the offsets too small."]}, "run_times": ["structure search with the learned potential PET-MAD and D3 (195 atoms): 539 s on 16 vCPUs (AMD EPYC).", "r²SCAN+rVV10 potentials and edges of a bulk crystal in our DFT code, 2 runs (9 to 22 atoms): 6 to 8 s each on 16 vCPUs (AMD EPYC).", "HSE06 band edges of a bulk crystal in our DFT code (9 atoms): 10 s on 16 vCPUs (AMD EPYC).", "HSE06 band edges of a bulk crystal in our DFT code (22 atoms): 18 s on 60 vCPUs (AMD EPYC).", "r²SCAN+rVV10 relaxation of a slab in our DFT code, 3 runs (63 to 195 atoms): 35 to 2,676 s each on 16 vCPUs (AMD EPYC, Intel Xeon).", "r²SCAN+rVV10 single point of a slab in our DFT code, 3 runs (63 to 195 atoms): 53 to 860 s each on 16 vCPUs (Intel Xeon)."]}